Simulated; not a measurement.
{"formula": "La3As5O12", "space_group": "I-43m", "property": "elastic stiffness", "method": {"name": "r²SCAN, from the stresses under small strains with the atoms relaxed, at 0 K", "program": "dft", "known_error": "In our tests of r²SCAN on semiconductors and insulators without moments, the bulk modulus was typically 6% from the measured one (167 crystals), and the shear modulus 4%, mostly too high (57)."}, "notes": ["The remaining notes are on the crystal's structure and ground state.", "The gap in r²SCAN is typically 20 to 30% too narrow, by our tests."], "caution": "Some of these results are doubtful; see the notes after them.", "values": {"bulk_modulus_GPa": null, "shear_modulus_GPa": null, "young_modulus_GPa": null, "poisson_ratio": null, "elastically_stable": null, "elastic_constants_GPa": null, "density_g_per_cm3": 4.99}, "structure": {"cell": {"a": 10.937}, "sites": [["La", "12d", 0.25, 0.5, 0], ["As", "8c", 0.2556, 0.2556, 0.2556], ["As", "12e", 0.2852, 0, 0], ["O", "24g", 0.0883, 0.0883, 0.3854], ["O", "24g", 0.1421, 0.1421, 0.6745]], "relaxed_in": "r²SCAN", "starting_structure": "a guess, made by putting other elements into a known structure and scaling its cell"}, "ground_state": {"method": "r²SCAN", "program": "dft", "energy_above_hull_meV_per_atom": 88, "magnetic_order": "none"}, "notes_on_the_results": {"notes": ["A strain of about 1% moves atoms by up to 0.41 Å, and that cell ends about 10 meV per atom below the relaxed crystal. So the crystal is unstable, or only a small barrier keeps it from a lower structure, and there are no reliable elastic constants. Atoms of the site As2, counting that element's sites in the structure's order, move furthest, one of them roughly along [101], under the strain ε₃ = +1%, ε₆ = −1.5%.", "A linear fit to the stresses all the same gives, in GPa, C₁₁ = 99.4, C₁₂ = 38.4, C₄₄ = 19.0 (atoms relaxed under strains of about 1%). Hill's mean of those gives a bulk modulus of 58.8 GPa and a shear modulus of 23.0 GPa. These numbers may be far off, and don't count as results.", "That fit includes the lower structure's stress, so its numbers aren't this crystal's.", "The remaining notes are on the crystal's structure and ground state.", "Another structure of this formula, one built by analogy with a form of Gd₃As₅O₁₂, in space group R3m, lies 14 meV per atom below the crystal."]}, "run_times": {"this_property": ["r²SCAN relaxation in a fixed cell for the elastic constants, 2 runs (40 atoms, 3×3×3 k-mesh, 11 steps): 82 s to 1.7 min each on 16 vCPUs (AMD EPYC)."]}}